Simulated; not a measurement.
{"material": "Pnma MoO₃(100) on F-43m ZnSe(110)", "family": "junctions of semiconductors and insulators", "design": {"substrate": "ZnSe", "film": "MoO3", "fit": 1}, "method": "One abrupt interface between two stoichiometric slabs in vacuum, at 0 K, with the film strained to the substrate. Indices are on the axes of each space group's standard setting. Each crystal was relaxed beforehand in r²SCAN+rVV10 in VASP. The learned potential PET-MAD ranked its faces and endings, and with D3 chose the arrangement, and but for magnetic metals and some other magnets set the film's thinning and inner displacements and each slab's far face, which DFT holds as they are. r²SCAN+rVV10 in our DFT code (PAW, 480 eV, dipole correction) relaxed up to 6 Å on each side of the interface, and the same atoms of each slab alone, for up to three pairs of endings. The values are those of the pair with the highest work of separation less the cost of its two cuts, which is the potential's less what the bare slabs gain in DFT. Band edges are those of the unstrained bulk crystals in HSE06, plus any spin–orbit shift from r²SCAN in VASP, lined up by the atoms' potentials in each slab's middle, and followed to the interface along any field there.", "check_against_measurements": {"summary": "The valence offsets were compared with published measurements on 103 pairs, whatever face was measured, and the conduction offsets on 40, many of them derived from measured gaps. They were 0.91 and 0.93 eV off (root mean square). Half of the valence offsets were within 0.38 eV, but 19 missed by over 1 eV, and the worst by 3.9 eV. Sorted afterwards, those with a face that is said to be made neutral by a partly filled plane, or with a warning of a field, did no better than predicting no change, and those with a gap of over 6 eV were about 1.2 eV off. The work and the dipole are unchecked. About a fifth of the library was added after this comparison: most of its magnets, ordered alloys and semimetals, every crystal of over 24 atoms, and those with Pr, Nd or a noble gas.", "properties": {"valence offset": {"bar": "missed, with a mean error in a change of 0.92 eV, against a bar of 0.35 and 1.76 for predicting no change", "least_change_taken_as_resolved": "0.95 eV"}, "conduction offset": {"bar": "missed, with a mean error in a change of 0.70 eV, against a bar of 0.35 and 1.42 for predicting no change", "least_change_taken_as_resolved": "0.95 eV"}}}, "known_limit": "Our DFT code often warns that a k-mesh, which is shifted off Γ, lacks the crystal's symmetry. For 107 bulk crystals with that warning, the HSE06 gaps were within 0.1 eV of VASP's. Its effect on the slabs is untested.", "warnings": ["Nothing tests how far the two crystals would react in time, or whether this interface could be grown. Other faces, endings or oxygen contents can give very different values."], "caution": "Some of these results are doubtful; see the notes after them.", "substrate": {"formula": "ZnSe", "space_group": "F-43m", "lattice_lengths_A": [5.645, 5.645, 5.645], "face": "(110)", "cells_in_the_ending": 1, "outer_planes_before_relaxing": "ZnSe, ZnSe at 2.0 Å", "on_the_relaxed_bare_face": "each element's outermost atom lies at a depth of 0.0 Å for Se and 0.6 Å for Zn", "hse06_gap_eV": 2.34, "r2scan_rvv10_gap_without_spin_orbit_coupling_eV": 1.87, "spin_orbit_coupling_included": true, "bare_ionisation_energy_eV": 6.18, "bare_electron_affinity_eV": 3.84}, "film": {"formula": "MoO3", "space_group": "Pnma", "lattice_lengths_A": [13.616, 3.687, 3.901], "face": "(100)", "cells_in_the_ending": 1, "outer_planes_before_relaxing": "O, MoO at 1.8 Å, O at 2.2 Å", "on_the_relaxed_bare_face": "each element's outermost atom lies at a depth of 0.0 Å for O and 1.7 Å for Mo", "note": "The lattice lengths are the unstrained crystal's, and the bare levels the strained film's.", "hse06_gap_eV": 3.2, "r2scan_rvv10_gap_without_spin_orbit_coupling_eV": 2.25, "spin_orbit_coupling_included": true, "bare_ionisation_energy_eV": 9.55, "bare_electron_affinity_eV": 6.35}, "fit": "3 cells of MoO₃(100) on 2 of ZnSe(110), with [001] along [1-10], in 45.1 Å² and 112 atoms; the film is strained by +2.3% and +2.1% in the plane and −2.3% along its normal", "values": {"valence_offset_eV": -2.97, "conduction_offset_eV": -2.11, "work_of_separation_J_per_m2": 0.28, "shortest_distance_across_A": 2.15, "interface_dipole_eV": 0.4, "alignment": "staggered (type II), with the lower conduction edge in MoO₃ and the higher valence edge in ZnSe"}, "standard_errors": {"valence_offset_eV": 0.2, "conduction_offset_eV": 0.2, "interface_dipole_eV": 0.2}, "definitions": {"valence_offset_eV": "The film's valence edge less the substrate's.", "conduction_offset_eV": "The film's conduction edge less the substrate's.", "work_of_separation_J_per_m2": "The energy to part the interface into two relaxed slabs, with the film still strained.", "shortest_distance_across_A": "The shortest distance between an atom of the substrate and one of the film.", "interface_dipole_eV": "How far joining raises the film's levels against the substrate's, from where a common vacuum level puts them.", "standard_errors": "Rough allowances for tied endings, a field in a slab, charge in r²SCAN's bands or a semimetal's gap on the k-mesh. They aren't statistical, and leave out the method's own error."}, "search": ["the learned potential PET-MAD, with D3's dispersion, relaxed 32 placings, and has a work of separation of 0.41 J/m² for this one", "ZnSe ends, before relaxing and in one cell of its face, in ZnSe, ZnSe at 2.0 Å", "MoO₃ ends, before relaxing and in one cell of its face, in O, MoO at 1.8 Å, O at 2.2 Å"], "other_endings": [], "bonding": "shortest distance across 2.15 Å (O–Zn, the film's atom first); contacts within 1.17 times their covalent radii and 0.7 Å of both atoms' shortest: O–Zn 2.2 per nm² at 2.15 Å", "structure": {"cell_A": [[3.991, 0.0, 0.0], [0.0, 11.289, 0.0], [0.0, 0.0, 53.76]], "symbols": "Zn Se Zn Se Zn Se Zn Se Zn Se Zn Se Zn Se Zn Se Zn Se Zn Se Zn Se Zn Se Zn Se Zn Se Zn Se Zn Se Zn Se Zn Se Zn Se Zn Se O Mo O O O O Mo O O Mo O O O O Mo O O Mo O O O O Mo O O Mo O O O O Mo O O Mo O O O O Mo O O Mo O O O O Mo O O Mo O O O O Mo O O Mo O O O O Mo O O Mo O O O O Mo O", "substrate_atoms": 40, "positions_from_the_learned_potential_A": [[1.99, 3.24, 7.87], [3.99, 4.36, 7.24], [0.0, 11.28, 9.31], [2.0, 1.41, 9.41], [2.0, 2.83, 11.41], [0.0, 4.25, 11.37], [0.0, 0.0, 13.38], [2.0, 1.41, 13.38], [2.0, 2.82, 15.38], [0.0, 4.23, 15.38], [0.0, 0.0, 17.37], [2.0, 1.41, 17.37], [2.0, 2.82, 19.37], [0.0, 4.23, 19.37], [0.0, 11.21, 21.44], [2.0, 1.34, 21.3], [2.0, 2.82, 23.26], [0.0, 4.2, 23.17], [0.01, 0.48, 25.11], [2.0, 1.76, 25.36], [1.99, 8.88, 7.87], [3.99, 10.0, 7.24], [0.0, 5.63, 9.31], [2.0, 7.05, 9.41], [2.0, 8.48, 11.41], [0.0, 9.9, 11.37], [0.0, 5.64, 13.38], [2.0, 7.06, 13.38], [2.0, 8.47, 15.38], [0.0, 9.88, 15.38], [0.0, 5.64, 17.37], [2.0, 7.06, 17.37], [2.0, 8.47, 19.37], [0.0, 9.88, 19.37], [0.0, 5.74, 21.33], [2.0, 7.15, 21.4], [1.99, 8.43, 23.59], [3.99, 9.9, 23.51], [3.98, 5.67, 25.08], [1.98, 6.91, 25.44], [0.2, 10.01, 46.52], [0.43, 10.01, 44.87], [2.16, 10.01, 44.69], [0.12, 0.6, 44.36], [0.06, 10.01, 42.57], [2.03, 0.6, 42.27], [3.75, 0.61, 42.08], [3.95, 0.61, 40.42], [1.96, 10.01, 39.86], [1.75, 10.01, 38.2], [0.03, 9.98, 38.02], [2.07, 0.59, 37.71], [2.12, 10.01, 35.92], [0.16, 0.63, 35.62], [2.43, 0.58, 35.43], [2.22, 0.57, 33.77], [0.23, 9.98, 33.22], [0.45, 9.97, 31.56], [2.17, 9.99, 31.38], [0.12, 0.61, 31.01], [0.04, 9.98, 29.41], [2.01, 0.58, 28.96], [3.73, 0.55, 28.84], [3.99, 0.17, 27.19], [0.2, 2.49, 46.52], [0.43, 2.48, 44.87], [2.16, 2.48, 44.69], [0.12, 4.37, 44.36], [0.06, 2.49, 42.57], [2.03, 4.37, 42.27], [3.75, 4.37, 42.08], [3.95, 4.37, 40.42], [1.96, 2.49, 39.86], [1.75, 2.48, 38.2], [0.03, 2.45, 38.02], [2.07, 4.36, 37.71], [2.12, 2.48, 35.92], [0.16, 4.39, 35.62], [2.43, 4.34, 35.43], [2.22, 4.34, 33.77], [0.23, 2.46, 33.22], [0.42, 2.48, 31.56], [2.14, 2.48, 31.33], [0.1, 4.33, 30.99], [0.06, 2.46, 29.08], [2.03, 4.33, 28.78], [3.74, 4.35, 28.62], [3.96, 4.43, 26.92], [0.2, 6.25, 46.52], [0.43, 6.24, 44.87], [2.16, 6.25, 44.69], [0.12, 8.13, 44.36], [0.06, 6.25, 42.57], [2.03, 8.13, 42.27], [3.75, 8.13, 42.08], [3.95, 8.13, 40.42], [1.96, 6.25, 39.86], [1.75, 6.24, 38.2], [0.03, 6.22, 38.02], [2.07, 8.12, 37.71], [2.12, 6.24, 35.92], [0.16, 8.15, 35.62], [2.43, 8.11, 35.43], [2.22, 8.1, 33.77], [0.23, 6.22, 33.22], [0.42, 6.2, 31.56], [2.14, 6.19, 31.33], [0.13, 8.07, 31.05], [0.06, 6.2, 29.11], [2.01, 8.1, 28.96], [3.73, 8.14, 28.8], [3.97, 8.46, 27.18]], "relaxed_positions_A": [[1.99, 3.24, 7.87], [3.99, 4.36, 7.24], [0.0, 11.28, 9.31], [2.0, 1.41, 9.41], [2.0, 2.83, 11.41], [0.0, 4.25, 11.37], [0.0, 0.0, 13.38], [2.0, 1.41, 13.38], [2.0, 2.82, 15.38], [0.0, 4.23, 15.38], [0.0, 0.0, 17.37], [2.0, 1.41, 17.37], [2.0, 2.82, 19.37], [0.0, 4.23, 19.37], [-0.01, 11.21, 21.42], [1.99, 1.34, 21.32], [1.98, 2.81, 23.25], [-0.01, 4.2, 23.18], [-0.01, 0.47, 25.04], [1.98, 1.76, 25.39], [1.99, 8.88, 7.87], [3.99, 10.0, 7.24], [0.0, 5.63, 9.31], [2.0, 7.05, 9.41], [2.0, 8.48, 11.41], [0.0, 9.9, 11.37], [0.0, 5.64, 13.38], [2.0, 7.06, 13.38], [2.0, 8.47, 15.38], [0.0, 9.88, 15.38], [0.0, 5.64, 17.37], [2.0, 7.06, 17.37], [2.0, 8.47, 19.37], [0.0, 9.88, 19.37], [-0.01, 5.73, 21.31], [1.99, 7.14, 21.41], [1.98, 8.4, 23.57], [3.98, 9.87, 23.5], [3.97, 5.64, 25.08], [1.97, 6.88, 25.46], [0.22, 10.02, 46.47], [0.44, 10.01, 44.82], [2.17, 10.01, 44.65], [0.13, 0.61, 44.32], [0.08, 10.02, 42.53], [2.04, 0.61, 42.23], [3.76, 0.61, 42.04], [3.97, 0.61, 40.38], [1.97, 10.02, 39.82], [1.77, 10.01, 38.16], [0.04, 9.98, 37.97], [2.08, 0.6, 37.66], [2.13, 10.01, 35.88], [0.17, 0.63, 35.57], [2.44, 0.59, 35.38], [2.24, 0.58, 33.72], [0.24, 9.99, 33.17], [0.48, 9.98, 31.52], [2.2, 10.0, 31.36], [0.16, 0.6, 31.0], [0.05, 9.99, 29.38], [2.03, 0.6, 28.94], [3.76, 0.56, 28.81], [3.99, 0.19, 27.17], [0.22, 2.49, 46.47], [0.44, 2.49, 44.82], [2.17, 2.49, 44.65], [0.13, 4.37, 44.32], [0.08, 2.49, 42.53], [2.04, 4.37, 42.23], [3.76, 4.38, 42.04], [3.97, 4.37, 40.38], [1.97, 2.49, 39.82], [1.77, 2.49, 38.16], [0.04, 2.46, 37.97], [2.08, 4.36, 37.66], [2.13, 2.49, 35.88], [0.17, 4.4, 35.57], [2.44, 4.35, 35.38], [2.24, 4.34, 33.72], [0.24, 2.46, 33.17], [0.45, 2.48, 31.51], [2.18, 2.48, 31.32], [0.14, 4.34, 30.96], [0.08, 2.47, 29.14], [2.05, 4.35, 28.83], [3.77, 4.36, 28.67], [3.98, 4.45, 26.99], [0.22, 6.25, 46.47], [0.44, 6.25, 44.82], [2.17, 6.25, 44.65], [0.13, 8.14, 44.32], [0.08, 6.25, 42.53], [2.04, 8.14, 42.23], [3.76, 8.14, 42.04], [3.97, 8.14, 40.38], [1.97, 6.26, 39.82], [1.77, 6.25, 38.16], [0.04, 6.22, 37.97], [2.08, 8.13, 37.66], [2.13, 6.25, 35.88], [0.17, 8.16, 35.57], [2.44, 8.11, 35.38], [2.24, 8.11, 33.72], [0.24, 6.23, 33.17], [0.45, 6.21, 31.51], [2.18, 6.19, 31.33], [0.16, 8.09, 31.05], [0.07, 6.22, 29.2], [2.02, 8.09, 28.95], [3.76, 8.14, 28.78], [3.97, 8.42, 27.15]], "largest_force_eV_per_A": 0.023}, "notes_on_the_results": {"warnings": ["In r²SCAN's narrower gaps the two crystals' bands overlap, so charge that passes between them may make the offsets too small."]}, "run_times": ["structure search with the learned potential PET-MAD and D3 (112 atoms): 619 s on 16 vCPUs (AMD EPYC).", "r²SCAN+rVV10 potentials and edges of a bulk crystal in our DFT code, 2 runs (2 to 16 atoms): 5 to 6 s each on 16 vCPUs (AMD EPYC, Intel Xeon).", "HSE06 band edges of a bulk crystal in our DFT code, 2 runs (2 to 16 atoms): 6 to 13 s each on 16 vCPUs (AMD EPYC, Intel Xeon).", "r²SCAN+rVV10 relaxation of a slab in our DFT code, 3 runs (40 to 112 atoms): 33 to 408 s each on 16 vCPUs (AMD EPYC).", "r²SCAN+rVV10 single point of a slab in our DFT code, 3 runs (40 to 112 atoms): 22 to 150 s each on 16 vCPUs (AMD EPYC, Intel Xeon)."]}